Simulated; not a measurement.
{"reaction": "Ta(CH3O)3(NH2)2 + NH3 → Ta(CH3O)2(NH2)3 + CH3OH", "what": "Protolysis in the gas: the NH2 of NH3 takes the place of CH3O on Ta, and that leaves with its H.", "about": "One reaction of two uncharged molecules in the gas. The first is a precursor for atomic layer or chemical vapour deposition, a fragment of one or the product of its earlier exchanges, and the other a co-reactant, etchant, by-product or radical that it may meet. Such reactions run where doses overlap, and are only analogues of those on a surface. The reaction was listed by rule, so the same pair may react faster in another way, and its molecules may never have been made. Each is taken as a monomer, though some, such as BH3 and many of Al's, dimerise. Formulas show which atoms are joined, and no multiple bonds.", "method": {"program": "PySCF 2.15.1, in Gaussian basis sets with density fitting. Elements beyond Kr have scalar-relativistic core potentials, and lighter ones no relativity.", "search": "The learned potential OrbMol-v2 searched each molecule's shapes, conformers and spins. It sought the path from random guesses with the bonds half made, and by drawing the free molecules together, and followed each saddle down on both sides. Isomers of one complex are taken to interconvert freely.", "structures": "The lowest few forms of each molecule and the lowest path's saddles were relaxed in ωB97X-D3(BJ), in def2-TZVP with def2-SVP on C and H. So were that path's intermediates, and the reactants' complex and the deepest one where the potential binds them by over 34 kJ/mol, in one whole spin. That functional also gave the harmonic vibrations (by finite differences), the dipoles, the Mayer bond orders and the Hirshfeld charges, whose free atoms are spherical, spin-restricted Hartree–Fock ones.", "energies": "Single points on those structures in def2-TZVPD, with no counterpoise correction. ωB97M-V is the main method, and each molecule has the spin that is lowest in it. Open shells are unrestricted, and so is a singlet saddle, pair's complex or molecule with a partly filled d shell, where ωB97X-D3(BJ) finds that lower. Those states were tested for stability only in that functional, from which the others start. The d⁰ molecules of Cr, Ru and Os were tested too, unless a doubt says otherwise, but are taken as open shells only where all four functionals prefer that by 8 kJ/mol or more, since exact exchange favours it. Other singlet molecules are restricted and untested. r²SCAN has no exact exchange, and usually puts barriers too low. Spin–orbit coupling is left out, but for the levels of free O, OH and halogen atoms, which are from separate first-order PBE0 runs in our DFT code.", "thermal_terms": "Ideal gases at 1 bar, of rigid rotors with unscaled harmonic vibrations, each in one conformer. The entropy of modes under about 100 cm⁻¹ is damped by Grimme's formula. All the methods share these terms.", "rates": "Transition-state theory from the free reactants over each saddle, with Eckart's tunnelling. That is in series with their meeting, as hard spheres 5 Å across, and with the products' parting, by detailed balance with such a meeting (or for a single product, with its falling apart at kT/h). They're forward rates, in the limit of high pressure, with any complex in a steady state. An error of 10 kJ/mol changes one eightfold at 300 °C. The shared entropies' error can be tenfold too, and isn't in the spread."}, "known_errors": ["Against measurements on small molecules, ωB97M-V missed three of our five marks. Its reaction enthalpies are off by 7 kJ/mol on average (8%) in 27 cases with no transition metal, which passed, and by 20 (24%) in 14 with one, which missed. Its 16 rates of abstraction are off threefold on average, which passed. Its 12 other rates are off twentyfold, and their changes between like cases by 106%, which missed. The worst are its only two of transition metals: Ti(NMe2)4 with NH3 is ten million times too slow, for no known reason, and Fe(CO)4 with H2, which changes spin, 20,000 times too fast. Its 20 activation energies are off by 7 kJ/mol (42%), which missed. In that order CCSD(T), which lacks that Ti case, is off by 6%, 16%, elevenfold, eightfold and 21%. Four more cases have no calculated rate. Nearly all the rates are of silanes and germanes, and none is of Mo, W, Ru, Rh or Ir, nor of an exchange between centres, a silylation, an addition to an oxo or a transfer of O.", "In 47 random cases with a rate, most of them small, a separate search from other random starts gave one over ten times higher in 1 (2%), by 300,000 times, and over ten times lower in 2.", "DFT refines only the potential's lowest saddle for a stage, unless that fails. "], "molecules": {"Ta(CH3O)3(NH2)2": {"spin": "singlet", "reacting_bonds": ["Ta–O 1.90 Å, order 1.07"], "charges_e": ["Ta +0.80"], "dipole_D": 1.67, "symmetry_number": 1}, "NH3": {"spin": "singlet", "reacting_bonds": ["H–N 1.01 Å, order 1.00"], "dipole_D": 1.7, "symmetry_number": 3}, "Ta(CH3O)2(NH2)3": {"spin": "singlet", "reacting_bonds": ["Ta–N 2.00 Å, order 1.13"], "charges_e": ["Ta +0.76"], "dipole_D": 0.77, "symmetry_number": 2}, "CH3OH": {"spin": "singlet", "reacting_bonds": ["H–O 0.96 Å, order 0.98"], "dipole_D": 1.78, "symmetry_number": 1}}, "reaction_enthalpy_at_298_K_kJ_mol": {"ωB97M-V": 56.0, "PW6B95-D3(BJ)": 57.3, "PBE0-D3(BJ)": 55.4, "r²SCAN-D4": 61.7, "range": "6.3 kJ/mol, 11% of their mean size", "signs": "agree"}, "of_which_zero_point_kJ_mol": 0.1, "reaction_entropy_at_298_K_J_mol_K": 15.1, "ωB97M-V_reaction_free_energy_at_1_bar_kJ_mol": {"100 °C": 49.8, "200 °C": 47.3, "300 °C": 44.6, "400 °C": 41.7}, "paths": [{"whole_spin": "singlet", "tries": 200, "path": "The lowest found. A lower one may exist.", "stages": [{"saddle_between": "the reactants' complex and the products' complex, by descents on the potential, whose saddle is like this one", "imaginary_mode_cm-1": "737i", "enthalpy_over_the_free_reactants_at_298_K_kJ_mol": {"ωB97M-V": 34.4, "PW6B95-D3(BJ)": 39.9, "PBE0-D3(BJ)": 30.5, "r²SCAN-D4": 29.0, "range": "10.9 kJ/mol, 33% of their mean size", "signs": "agree"}, "of_which_zero_point_kJ_mol": -2.3, "entropy_at_298_K_J_mol_K": -159.8, "parting": ["Ta–O 2.28 Å, order 0.43", "H–N 1.37 Å, order 0.38"], "forming": ["Ta–N 2.23 Å, order 0.67", "H–O 1.14 Å, order 0.56"], "charge_on_the_first_reactants_atoms_e": 0.02, "structure_Å": "Ta 0.00 0.00 0.00; C -2.86 0.41 -1.43; H -3.64 -0.32 -1.14; H -2.88 0.53 -2.53; H -3.10 1.38 -0.97; O -1.61 -0.05 -1.02; C 0.01 2.58 -2.03; H -1.08 2.53 -2.22; H 0.51 1.95 -2.78; H 0.34 3.63 -2.17; O 0.34 2.13 -0.74; C 2.29 1.33 1.72; H 2.28 2.27 1.14; H 1.92 1.54 2.74; H 3.33 0.97 1.80; O 1.50 0.37 1.09; N -0.51 -1.61 1.06; H -1.31 -2.19 0.87; H 0.05 -1.99 1.81; N 1.10 -0.63 -1.56; H 0.72 -0.89 -2.46; H 2.11 -0.58 -1.60; N -1.03 1.62 1.14; H -2.04 1.58 1.17; H -0.70 1.82 2.07; H -0.41 2.28 0.11"}], "lowest_complexes_found": [{"what": "the reactants' complex", "enthalpy_over_the_free_reactants_at_298_K_kJ_mol": {"ωB97M-V": -38.8, "PW6B95-D3(BJ)": -34.5, "PBE0-D3(BJ)": -36.3, "r²SCAN-D4": -38.2, "range": "4.3 kJ/mol, 12% of their mean size", "signs": "agree"}, "entropy_at_298_K_J_mol_K": -140.7, "parting": ["Ta–O 1.95 Å, order 1.01", "H–N 1.01 Å, order 0.96"], "forming": ["Ta–N 2.38 Å, order 0.37", "H–O 2.51 Å, order 0.00"], "charge_on_the_first_reactants_atoms_e": -0.24}]}], "rates": {"°C": [100, 200, 300, 400], "log10_rate_constant_cm3_per_molecule_and_s": {"ωB97M-V": [-19.5, -18.2, -17.3, -16.6], "PW6B95-D3(BJ)": [-20.3, -18.8, -17.8, -17.1], "PBE0-D3(BJ)": [-19.0, -17.8, -16.9, -16.3], "r²SCAN-D4": [-18.8, -17.6, -16.8, -16.2], "range": [1.5, 1.2, 1.0, 0.9]}, "ωB97M-V_log10_chance_per_collision": [-10.2, -9.0, -8.1, -7.5], "ωB97M-V_limited_at_300_°C_by": "a saddle", "ωB97M-V_tunnelling_factor_at_the_highest_saddle": [1.0, 1.0, 1.0, 1.0]}, "run_times": ["search over shapes, conformers and spins, with the learned potential OrbMol-v2, 4 runs (4 to 22 atoms): 12 to 150 s each on 4 vCPUs (AMD EPYC).", "ωB97X-D3(BJ) relaxations and vibrations, and single points in four functionals, in PySCF (22 atoms): 2,503 s on 16 vCPUs (AMD EPYC).", "ωB97X-D3(BJ) relaxations and vibrations, and single points in four functionals, in PySCF, 2 runs (4 to 6 atoms): 16 to 31 s each on 4 vCPUs (AMD EPYC).", "ωB97X-D3(BJ) relaxations and vibrations, and single points in four functionals, in PySCF (20 atoms): 2,833 s on 8 vCPUs (AMD EPYC).", "search for a reaction's path, with the learned potential OrbMol-v2, 2 runs (26 atoms): 700 to 1,235 s each on 16 vCPUs (AMD EPYC, Intel Xeon).", "ωB97X-D3(BJ) saddle search and vibrations, and single points in four functionals, in PySCF (26 atoms): 2,576 s on 16 vCPUs (AMD EPYC).", "ωB97X-D3(BJ) relaxation of a complex, its vibrations, and single points in four functionals, in PySCF (26 atoms): 2,788 s on 16 vCPUs (AMD EPYC)."]}